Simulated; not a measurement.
{"formula": "MgOs2O6", "space_group": "P4_2/mnm", "property": "Bader charges", "method": {"name": "r²SCAN, with Bader's analysis of the density", "program": "our DFT code", "known_error": "In our tests on over 100 crystals, our DFT code's and VASP's mean charges of an element differed by 0.01 e in the median, and by about 0.3 e at most, in perchlorates, where our DFT code's match a calculation with all the electrons."}, "notes": ["A Bader charge is not an oxidation state: in a salt it's usually smaller, and in an alloy it also counts how the atoms share the space.", "Our own script averages the atoms' charges, and gives any maximum of the density on a bond between two like atoms of a non-metal or metalloid to those atoms.", "The values leave out spin–orbit coupling.", "The remaining notes are on the crystal's structure and ground state.", "The ground state's two gaps alone don't show whether spin–orbit coupling has inverted the bands.", "With spin–orbit coupling a gap in r²SCAN is usually too narrow, unless the bands are inverted, so it needn't be nearer the real one than the gap without.", "The magnetic orders were compared without spin–orbit coupling, which is strong on Os, and can change which is lowest.", "r²SCAN can choose the wrong magnetic order, or give one to a crystal that really has none."], "caution": "The crystal's structure or ground state is in some doubt; see the notes after the results.", "values": {"mean_charges_e": {"Mg": 1.77, "Os": 2.39, "O": -1.09}, "mean_basin_volumes_Å3": {"Mg": 4.6, "Os": 10.7, "O": 11.9}}, "structure": {"cell": {"a": 4.61, "c": 9.151}, "sites": [["Mg", "2a", 0, 0, 0], ["Os", "4e", 0, 0, 0.3294], ["O", "4f", 0.3181, 0.3181, 0], ["O", "8j", 0.2985, 0.2985, 0.3249]], "relaxed_in": "r²SCAN", "starting_structure": "a guess, made by putting other elements into another crystal's structure, and relaxing or resizing it with learned potentials"}, "ground_state": {"method": "r²SCAN", "program": "our DFT code", "energy_above_hull_meV_per_atom": 0, "magnetic_order": "antiferromagnetic"}, "notes_on_the_results": {"notes": ["The remaining notes are on the crystal's structure and ground state.", "Without a U, the gap in r²SCAN of a compound with moments on an open d shell can be several times too narrow."]}, "run_times": {"this_property": ["Our DFT code, r²SCAN single point with Bader charges (18 atoms, 192 k-points, spin-polarised): 1.7 min on 4 vCPUs (Intel Xeon)."]}}